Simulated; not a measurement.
{"property": "how strain changes a point defect's energies", "host": "α-quartz", "formula": "SiO2", "defect": "Al on a site of Si", "symbol": "Al_Si", "method": "Plane-wave PAW DFT, in a supercell of 144 sites with one k-point away from Γ, Gaussian smearing of 0.01 eV and no symmetry, at 0 K and without vibrations, dispersion or spin–orbit coupling. Each charge starts from its own lowest site, structure and spin, which a search of many sites, rebonded shapes and random moves had found in r²SCAN and HSE06, without strain and with an older build. HSE06 relaxed the atoms to 0.005 eV/Å without strain, and to 0.01 at each strain of the series. DD-r²SCAN, r²SCAN and HSEsol each moved the atoms again, without strain. Each method has its own lattice and elastic constants, and its cutoff's middle is 510 eV in HSE06, 570 eV in DD-r²SCAN, 570 eV in r²SCAN and 570 eV in HSEsol. DD-r²SCAN is a dielectric-dependent global hybrid on r²SCAN, whose 41.7% of exact exchange is the inverse of r²SCAN's optical permittivity. G₀W₀ gives only the slope of the host's gap, on r²SCAN's orbitals and lattice and among 4×4×2 k-points, and warned that its gap or screening isn't converged. Each relaxed cell was searched for lower electronic states, with an open shell's net spin held. A strained one starts from the unstrained structure and magnetic order, so another form may come lower under strain. Dipoles come from the stress less the perfect supercell's, averaged over the defect's own symmetry. Charged formation energies have Kumagai and Oba's correction, with r²SCAN's static permittivity and its slope in the strain. Their dipoles take the band edge's own slope, in place of the program's estimated offset.", "known_error": "Against measurements, and as a share of their mean size, HSE06 missed the volumes of 12 dopants in Si, Ge, GaAs and diamond by 20% on average, the pressure shifts of 16 levels in Si, Ge, GaAs and InP by 19%, and the traceless dipoles of 6 defects in Si and diamond by 26%, with every clear sign right. Most of those levels' shifts are largely the band's own. No other host was checked, and so no oxide or nitride.", "definitions": "Strain and stress are positive in tension. The conventional cell's a lies along x and its b in the plane of x and y, and tensors are listed as xx, yy, zz, yz, xz and xy. The elastic dipole is minus the formation energy's slope in the strain, with the atoms' chemical potentials fixed. The relaxation volume is that energy's slope in the pressure, where 1 Å³ is 6.24 meV/GPa. It's the crystal's change of volume at a fixed number of sites. An atom's listed neighbours are only its nearest, and may leave out bonds that are over about a tenth longer. A charged defect's values depend on where its electrons go, and have the Fermi level tied to the valence band's top unless they name the conduction band. Where a strain splits either edge, dipoles and slopes take its mean, while the series takes the highest valence state and the lowest conduction one. Under biaxial strain the crystal is a film on the named plane with a free face, and under uniaxial stress a bar along the named direction with free sides, both by linear elasticity. Slopes are for the printed orientation under each equivalent plane or direction. The series takes at each sign the one that lowers the energy most, as if the defect could turn. Each charge is oriented and turned by itself, so the difference of two charges' printed slopes needn't be a level's. The values hold only for the printed form and its copies under the host's symmetry. Any form on an unlike site or along an unlike bond wasn't strained, though it can lie close in energy and have slopes of the other sign.", "notes": ["In this host relaxation volumes, and the slopes that follow from them, can depend on the supercell's size. In r²SCAN a larger supercell changed 5 of 14 tested states' relaxation volumes in this host by 12 to 26%.", "A charged state's volume from the pressure series' energies is rough in this host. A level that involves a strongly relaxed state can depend on the cell. ", "All the methods share a supercell and k-point that needn't have the host's symmetry. Where an unpaired electron has nearly equal orbitals to choose from, that can pick one or turn the dipole.", "r²SCAN has no value for the charge 0, since its spin was shared out differently."], "host_crystal": {"space_group": "P3_221", "a_b_c_Å": {"HSE06": [4.982, 4.982, 5.467], "DD-r²SCAN": [4.904, 4.904, 5.392], "r²SCAN": [4.919, 4.919, 5.416], "HSEsol": [4.932, 4.932, 5.418]}, "volume_per_atom_Å3": {"HSE06": 13.06, "DD-r²SCAN": 12.48, "r²SCAN": 12.61, "HSEsol": 12.68}, "bulk_modulus_GPa": {"HSE06": 32, "DD-r²SCAN": 36, "r²SCAN": 38, "HSEsol": 31}, "elastic_constants_in_HSE06_GPa": {"C11": 87, "C12": -3, "C13": 7, "C14": 20, "C24": -20, "C33": 94, "C44": 55, "C56": 20, "C66": 45}, "band_gap_eV": {"HSE06": 7.7, "DD-r²SCAN": 10.63, "r²SCAN": 6.61, "HSEsol": 7.73}, "gap_under_pressure_meV_per_GPa": {"HSE06": 105.0, "DD-r²SCAN": 129.0, "r²SCAN": 93.1, "HSEsol": 104.0, "G₀W₀": 77.2}, "dipole_to_add_per_unit_charge_for_the_conduction_band_in_HSE06_eV": [3.5, 3.5, 3.0, 0.0, 0.0, 0.0]}, "states": [{"charge": 1, "net_spin_μB": 2, "structure_in_HSE06": {"point_group_within_0.04_Å": "2", "in_words": "One Al has 4 O at 1.67 to 1.80 Å, and lies on a site of Si, which in the perfect crystal has 4 neighbours at a mean 1.61 Å. The largest moments, in μB, are 0.67 on O, 0.67 on O, 0.12 on O and 0.12 on O.", "nearest_atoms_Å": ["Al 0.00 0.00 0.00", "O 0.32 -1.11 -1.21", "O -1.11 -0.29 1.21", "O -0.49 1.56 -0.76", "O 1.59 0.37 0.76"]}, "Bader_charges_and_volumes_in_HSE06": "Al +2.59 e and 3.5 Å³; the perfect host's O -1.68 e and 18.2 Å³; the perfect host's Si +3.35 e and 2.7 Å³", "elastic_dipole_eV": {"HSE06": [3.2, 0.3, 2.6, 0.8, -1.4, -2.6], "DD-r²SCAN": [1.8, -0.3, 3.1, 1.0, -1.7, -1.8], "r²SCAN": [2.9, 1.3, 2.5, -0.4, 0.6, -1.3], "HSEsol": [3.2, 0.3, 1.9, 1.0, -1.7, -2.5]}, "relaxation_volume_Å3": {"HSE06": 10.0, "DD-r²SCAN": 6.3, "r²SCAN": 9.2, "HSEsol": 9.3}, "relaxation_volume_with_the_Fermi_level_at_the_conduction_band_Å3": {"HSE06": 26.8, "DD-r²SCAN": 26.9, "r²SCAN": 24.1, "HSEsol": 25.9}, "slopes_of_the_formation_energy": {"meV_per_%_of_biaxial_strain": {"(0 0 1)": {"HSE06": -31, "DD-r²SCAN": -9, "r²SCAN": -36, "HSEsol": -32}}, "meV_per_%_of_strain_under_uniaxial_stress": {"[1 0 0], [0 1 0]": {"HSE06": -27, "DD-r²SCAN": -12, "r²SCAN": -25, "HSEsol": -26}, "[1 1 0]": {"HSE06": 10, "DD-r²SCAN": 12, "r²SCAN": 5, "HSEsol": 9}}}}, {"charge": 0, "net_spin_μB": 1, "structure_in_HSE06": {"point_group_within_0.04_Å": "1", "in_words": "One Al has 4 O at 1.70 to 1.85 Å, and lies 0.19 Å from a site of Si, which in the perfect crystal has 4 neighbours at a mean 1.61 Å. The largest moments, in μB, are 0.70 on O.", "nearest_atoms_Å": ["Al 0.00 0.00 0.00", "O -0.53 1.33 -0.90", "O -1.12 -0.65 1.11", "O 1.59 0.12 0.58", "O 0.01 -1.35 -1.27"]}, "Bader_charges_and_volumes_in_HSE06": "Al +2.59 e and 3.5 Å³", "elastic_dipole_eV": {"HSE06": [2.3, 1.8, 1.6, -0.6, 1.5, -0.2], "DD-r²SCAN": [2.6, 1.9, 1.6, -0.7, 1.3, -0.6], "HSEsol": [2.0, 1.7, 0.9, -0.8, 1.8, -0.1]}, "relaxation_volume_Å3": {"HSE06": 9.6, "DD-r²SCAN": 9.2, "HSEsol": 8.3}, "slopes_of_the_formation_energy": {"meV_per_%_of_biaxial_strain": {"(0 0 1)": {"HSE06": -39, "DD-r²SCAN": -42, "HSEsol": -37}}, "meV_per_%_of_strain_under_uniaxial_stress": {"[1 0 0]": {"HSE06": -24, "DD-r²SCAN": -25, "HSEsol": -21}, "[1 1 0]": {"HSE06": -10, "DD-r²SCAN": -4, "HSEsol": -6}, "[0 1 0]": {"HSE06": -23, "DD-r²SCAN": -26, "HSEsol": -21}}}}, {"charge": -1, "net_spin_μB": 0, "structure_in_HSE06": {"point_group_within_0.1_Å": "2", "in_words": "One Al has 4 O at 1.73 Å, and lies on a site of Si, which in the perfect crystal has 4 neighbours at a mean 1.61 Å.", "nearest_atoms_Å": ["Al 0.00 0.00 0.00", "O -0.58 1.48 -0.69", "O 1.57 0.25 0.68", "O 0.09 -1.21 -1.23", "O -1.08 -0.53 1.24"]}, "Bader_charges_and_volumes_in_HSE06": "Al +2.59 e and 3.4 Å³", "elastic_dipole_eV": {"HSE06": [3.3, 1.5, 1.7, 0.2, -0.4, -1.5], "DD-r²SCAN": [3.3, 1.7, 1.6, 0.3, -0.5, -1.4], "r²SCAN": [3.2, 1.7, 1.5, 0.2, -0.4, -1.3], "HSEsol": [3.1, 1.5, 1.4, 0.3, -0.5, -1.4]}, "relaxation_volume_Å3": {"HSE06": 11.1, "DD-r²SCAN": 9.9, "r²SCAN": 9.3, "HSEsol": 10.5}, "relaxation_volume_with_the_Fermi_level_at_the_conduction_band_Å3": {"HSE06": -5.8, "DD-r²SCAN": -10.8, "r²SCAN": -5.6, "HSEsol": -6.2}, "slopes_of_the_formation_energy": {"meV_per_%_of_biaxial_strain": {"(0 0 1)": {"HSE06": -46, "DD-r²SCAN": -47, "r²SCAN": -46, "HSEsol": -44}}, "meV_per_%_of_strain_under_uniaxial_stress": {"[1 0 0], [0 1 0]": {"HSE06": -30, "DD-r²SCAN": -29, "r²SCAN": -27, "HSEsol": -27}, "[1 1 0]": {"HSE06": -6, "DD-r²SCAN": -3, "r²SCAN": -3, "HSEsol": -4}}}}], "levels": [{"transition": "(+1/0)", "above_the_valence_band_eV": {"HSE06": 0.19, "DD-r²SCAN": 1.84, "HSEsol": 0.15}, "growth_of_its_distance_from_the_valence_band_meV_per_GPa": {"HSE06": -2, "DD-r²SCAN": 19, "HSEsol": -6}, "growth_of_its_distance_from_the_conduction_band_meV_per_GPa": {"HSE06": 107, "DD-r²SCAN": 110, "HSEsol": 110}}, {"transition": "(0/-1)", "above_the_valence_band_eV": {"HSE06": 1.31, "DD-r²SCAN": 3.06, "HSEsol": 1.28}, "growth_of_its_distance_from_the_valence_band_meV_per_GPa": {"HSE06": 9, "DD-r²SCAN": 4, "HSEsol": 14}, "growth_of_its_distance_from_the_conduction_band_meV_per_GPa": {"HSE06": 96, "DD-r²SCAN": 125, "HSEsol": 90}}], "agreement_of_the_methods": "Each of the defect's volumes and slopes has 3 to 4 methods. Of the 18 that aren't close to zero, they differ on the sign of 1 (the shift of (+1/0) from the valence band), and their range is a median 23% of the largest size. They differ on the order of the charges' volumes.", "series_in_HSE06": {"hydrostatic_pressure": {"volume_change_%": [-1.5, 0.0, 1.5], "pressure_GPa": [0.52, 0.0, -0.45], "band_gap_eV": [7.754, 7.702, 7.649], "charge_+1": {"change_in_formation_energy_meV": [29, 0, -27], "the_same_at_the_conduction_band_meV": [81, 0, -80], "mean_distance_from_Al_to_its_4_nearest_O_Å": [1.739, 1.738, 1.737]}, "charge_0": {"change_in_formation_energy_meV": [28, 0, -28], "mean_distance_from_Al_to_its_4_nearest_O_Å": [1.737, 1.738, 1.739]}, "charge_-1": {"change_in_formation_energy_meV": [32, 0, -34], "mean_distance_from_Al_to_its_4_nearest_O_Å": [1.73, 1.73, 1.731]}, "(+1/0)_above_the_valence_band_eV": [0.193, 0.193, 0.192], "(0/-1)_above_the_valence_band_eV": [1.313, 1.309, 1.303]}, "biaxial_strain_on_(0 0 1)": {"strain_%": [-2.0, -1.0, 0.0, 1.0, 2.0], "stress_GPa": [-1.82, -0.88, 0.0, 0.78, 1.53], "volume_change_per_unit_strain": 1.85, "band_gap_eV": [7.834, 7.768, 7.702, 7.633, 7.55], "rise_of_the_valence_top_beyond_its_mean_slope_meV": [-1, -1, 0, 4, 21], "charge_+1": {"change_in_formation_energy_meV": [26, 20, 0, -43, -100], "the_same_at_the_conduction_band_meV": [158, 85, 0, -112, -253], "mean_distance_from_Al_to_its_4_nearest_O_Å": [1.741, 1.741, 1.738, 1.727, 1.723]}, "charge_0": {"change_in_formation_energy_meV": [75, 38, 0, -38, -76], "mean_distance_from_Al_to_its_4_nearest_O_Å": [1.734, 1.736, 1.738, 1.74, 1.742]}, "charge_-1": {"change_in_formation_energy_meV": [89, 44, 0, -47, -105], "mean_distance_from_Al_to_its_4_nearest_O_Å": [1.729, 1.73, 1.73, 1.731, 1.731]}, "(+1/0)_above_the_valence_band_eV": [0.241, 0.211, 0.193, 0.198, 0.217], "(0/-1)_above_the_valence_band_eV": [1.323, 1.316, 1.309, 1.301, 1.28]}, "uniaxial_stress_along_[1 0 0]_unless_another_is_named": {"strain_%": [-1.0, 0.0, 1.0], "stress_GPa": [-0.8, 0.0, 0.8], "volume_change_per_unit_strain": 0.89, "band_gap_eV": [7.733, 7.702, 7.657], "rise_of_the_valence_top_beyond_its_mean_slope_meV": [0, 0, 13], "charge_+1": {"direction": ["[1 1 0]", null, "[1 0 0]"], "change_in_formation_energy_meV": [-9, 0, -24], "the_same_at_the_conduction_band_meV": [22, 0, -70], "mean_distance_from_Al_to_its_4_nearest_O_Å": [1.738, 1.738, 1.731]}, "charge_0": {"direction": ["[1 1 0]", null, "[1 0 0]"], "change_in_formation_energy_meV": [8, 0, -24], "mean_distance_from_Al_to_its_4_nearest_O_Å": [1.738, 1.738, 1.739]}, "charge_-1": {"direction": ["[1 1 0]", null, "[1 0 0]"], "change_in_formation_energy_meV": [5, 0, -44], "mean_distance_from_Al_to_its_4_nearest_O_Å": [1.731, 1.73, 1.731]}, "(+1/0)_above_the_valence_band_eV": [0.21, 0.193, 0.193], "(0/-1)_above_the_valence_band_eV": [1.306, 1.309, 1.29]}}, "run_times": ["HSE06 relaxation and search for lower states of the perfect supercell, in the DFT code (144 atoms): 24 s on one H200.", "HSE06 relaxation and search for lower states, in the DFT code, 3 runs (144 atoms): 27 to 31 s each on one H200.", "HSE06 relaxations and searches for lower states under strain of the perfect supercell, in the DFT code, 2 runs (144 atoms): 36 to 37 s each on one H100.", "HSE06 relaxations and searches for lower states under strain of the perfect supercell, in the DFT code, 2 runs (144 atoms): 39 to 68 s each on one H200.", "HSE06 relaxations and searches for lower states under strain, in the DFT code, 3 runs (144 atoms): 161 to 235 s each on one H200.", "DD-r²SCAN relaxation and search for lower states of the perfect supercell, in the DFT code (144 atoms): 47 s on one H200.", "DD-r²SCAN relaxation and search for lower states, in the DFT code, 3 runs (144 atoms): 33 to 62 s each on one H200.", "r²SCAN relaxation and search for lower states of the perfect supercell, in the DFT code (144 atoms): 97 s on 8 vCPUs (AMD EPYC).", "r²SCAN relaxation and search for lower states, in the DFT code, 3 runs (144 atoms): 132 to 406 s each on 8 vCPUs (AMD EPYC).", "HSEsol relaxation and search for lower states of the perfect supercell, in the DFT code (144 atoms): 46 s on one H200.", "HSEsol relaxation and search for lower states, in the DFT code, 3 runs (144 atoms): 31 to 49 s each on one H200."]}